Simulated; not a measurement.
{"material": "R3m Sb₂TeSe₂(0001) on F-43m ZnTe(110)", "family": "junctions of semiconductors and insulators", "design": {"substrate": "ZnTe", "film": "Sb2TeSe2", "fit": 1}, "method": "One abrupt interface between two stoichiometric slabs in vacuum, at 0 K, with the film strained to the substrate. Indices are on the axes of each space group's standard setting. Each crystal was relaxed beforehand in r²SCAN+rVV10 in VASP. The learned potential PET-MAD ranked its faces and endings, and with D3 chose the arrangement, and but for magnetic metals and some other magnets set the film's thinning and inner displacements and each slab's far face, which DFT holds as they are. r²SCAN+rVV10 in our DFT code (PAW, 480 eV, dipole correction) relaxed up to 6 Å on each side of the interface, and the same atoms of each slab alone, for up to three pairs of endings. The values are those of the pair with the highest work of separation less the cost of its two cuts, which is the potential's less what the bare slabs gain in DFT. Band edges are those of the unstrained bulk crystals in HSE06, plus any spin–orbit shift, lined up by the atoms' potentials in each slab's middle, and followed to the interface along any field there. The spin–orbit shifts of Sb₂TeSe₂ are HSE06's own, on that build. They're how far the whole zone's edges move, against the mean potential, when the coupling is turned on. The spin–orbit shifts of ZnTe are from r²SCAN in VASP. A bare slab's levels follow its field only until a band edge reaches the Fermi level, but the dipole follows it all the way, as the joined cell's levels do.", "check_against_measurements": {"summary": "The valence offsets were compared with published measurements on 103 pairs, whatever face was measured, and the conduction offsets on 40, many of them derived from measured gaps. They were 0.91 and 0.93 eV off (root mean square). Half of the valence offsets were within 0.38 eV, but 19 missed by over 1 eV, and the worst by 3.9 eV. Sorted afterwards, those with a face that is said to be made neutral by a partly filled plane, or with a warning of a field, did no better than predicting no change, and those with a gap of over 6 eV were about 1.2 eV off. The work and the dipole are unchecked. About a fifth of the library was added after this comparison: most of its magnets, ordered alloys and semimetals, every crystal of over 24 atoms, and those with Pr, Nd or a noble gas.", "properties": {"valence offset": {"bar": "missed, with a mean error in a change of 0.92 eV, against a bar of 0.35 and 1.76 for predicting no change", "least_change_taken_as_resolved": "0.95 eV"}, "conduction offset": {"bar": "missed, with a mean error in a change of 0.70 eV, against a bar of 0.35 and 1.42 for predicting no change", "least_change_taken_as_resolved": "0.95 eV"}}}, "known_limit": "Our DFT code often warns that a k-mesh, which is shifted off Γ, lacks the crystal's symmetry. For 107 bulk crystals with that warning, the HSE06 gaps were within 0.1 eV of VASP's. Its effect on the slabs is untested.", "warnings": ["Nothing tests how far the two crystals would react in time, or whether this interface could be grown. Other faces, endings or oxygen contents can give very different values."], "caution": "Some of these results are doubtful; see the notes after them.", "substrate": {"formula": "ZnTe", "space_group": "F-43m", "lattice_lengths_A": [6.085, 6.085, 6.085], "face": "(110)", "cells_in_the_ending": 1, "outer_planes_before_relaxing": "ZnTe, ZnTe at 2.2 Å", "on_the_relaxed_bare_face": "each element's outermost atom lies at a depth of 0.0 Å for Te and 0.7 Å for Zn", "hse06_gap_eV": 2.03, "r2scan_rvv10_gap_without_spin_orbit_coupling_eV": 1.83, "spin_orbit_coupling_included": true, "bare_ionisation_energy_eV": 5.37, "bare_electron_affinity_eV": 3.33}, "film": {"formula": "Sb2TeSe2", "space_group": "R3m", "lattice_lengths_A": [4.113, 4.113, 29.757], "face": "(0001)", "cells_in_the_ending": 1, "outer_planes_before_relaxing": "Te, Sb at 1.8 Å", "on_the_relaxed_bare_face": "each element's outermost atom lies at a depth of 0.0 Å for Te, 1.8 Å for Sb and 3.6 Å for Se", "note": "The lattice lengths are the unstrained crystal's, and the bare levels the strained film's.", "hse06_gap_eV": 0.33, "r2scan_rvv10_gap_without_spin_orbit_coupling_eV": 0.57, "spin_orbit_coupling_included": true, "bare_ionisation_energy_eV": null, "bare_electron_affinity_eV": null}, "fit": "11 cells of Sb₂TeSe₂(0001) on 6 of ZnTe(110), with [41-50] along [1-1-1], in 157.1 Å² and 273 atoms; the film is strained by +1.9% and −4.4% in the plane and +1.8% along its normal", "values": {"valence_offset_eV": 0.49, "conduction_offset_eV": -1.21, "work_of_separation_J_per_m2": 0.19, "shortest_distance_across_A": 3.66, "interface_dipole_eV": 0.01, "alignment": "straddling (type I), with the lower conduction edge in Sb₂TeSe₂ and the higher valence edge in Sb₂TeSe₂"}, "standard_errors": {"valence_offset_eV": 0.1, "conduction_offset_eV": 0.1, "interface_dipole_eV": 0.1}, "definitions": {"valence_offset_eV": "The film's valence edge less the substrate's.", "conduction_offset_eV": "The film's conduction edge less the substrate's.", "work_of_separation_J_per_m2": "The energy to part the interface into two relaxed slabs, with the film still strained.", "shortest_distance_across_A": "The shortest distance between an atom of the substrate and one of the film.", "interface_dipole_eV": "How far joining raises the film's levels against the substrate's, from where a common vacuum level puts them.", "standard_errors": "Rough allowances for tied endings, a field in a slab, charge in r²SCAN's bands or a semimetal's gap on the k-mesh. They aren't statistical, and leave out the method's own error."}, "search": ["the learned potential PET-MAD, with D3's dispersion, relaxed 32 placings, and has a work of separation of 0.20 J/m² for this one", "ZnTe ends, before relaxing and in one cell of its face, in ZnTe, ZnTe at 2.2 Å", "Sb₂TeSe₂ ends, before relaxing and in one cell of its face, in Te, Sb at 1.8 Å"], "other_endings": [], "bonding": "shortest distance across 3.66 Å (Te–Te, the film's atom first); contacts within 1.17 times their covalent radii and 0.7 Å of both atoms' shortest: none", "structure": {"cell_A": [[8.606, 6.085, 0.0], [-8.606, 12.171, 0.0], [0.0, 0.0, 61.44]], "symbols": "Zn Te Zn Te Zn Te Zn Te Zn Te Zn Te Zn Te Zn Te Zn Te Zn Te Zn Te Zn Te Zn Te Zn Te Zn Te Zn Te Zn Te Zn Te Zn Te Zn Te Zn Te Zn Te Zn Te Zn Te Zn Te Zn Te Zn Te Zn Te Zn Te Zn Te Zn Te Zn Te Zn Te Zn Te Zn Te Zn Te Zn Te Zn Te Zn Te Zn Te Zn Te Zn Te Zn Te Zn Te Zn Te Zn Te Zn Te Zn Te Zn Te Zn Te Zn Te Zn Te Zn Te Zn Te Se Sb Se Sb Te Se Sb Se Sb Te Se Sb Se Sb Te Se Sb Se Sb Te Se Sb Se Sb Te Se Sb Se Sb Te Se Sb Se Sb Te Se Sb Se Sb Te Se Sb Se Sb Te Se Sb Se Sb Te Se Sb Se Sb Te Se Sb Se Sb Te Se Sb Se Sb Te Se Sb Se Sb Te Se Sb Se Sb Te Se Sb Se Sb Te Se Sb Se Sb Te Se Sb Se Sb Te Se Sb Se Sb Te Se Sb Se Sb Te Se Sb Se Sb Te Se Sb Se Sb Te Se Sb Se Sb Te Se Sb Se Sb Te Se Sb Se Sb Te Se Sb Se Sb Te Se Sb Se Sb Te Se Sb Se Sb Te Se Sb Se Sb Te Se Sb Se Sb Te Se Sb Se Sb Te Se Sb Se Sb Te Se Sb Se Sb Te", "substrate_atoms": 108, "positions_from_the_learned_potential_A": [[4.3, 11.7, 7.32], [-2.15, 10.49, 6.6], [-2.15, 9.14, 8.86], [-4.31, 7.61, 8.96], [-4.3, 12.16, 11.11], [-2.15, 10.63, 11.06], [-2.15, 9.13, 13.23], [-4.3, 7.61, 13.23], [4.3, 12.17, 15.38], [-2.15, 10.65, 15.38], [-2.15, 9.13, 17.53], [-4.3, 7.61, 17.53], [4.3, 12.16, 19.66], [-2.15, 10.64, 19.68], [-2.17, 9.13, 21.85], [-4.32, 7.6, 21.82], [4.3, 11.71, 23.47], [-2.18, 10.51, 24.08], [-4.31, 11.7, 7.32], [-2.15, 16.57, 6.6], [-2.15, 15.23, 8.86], [-4.31, 13.7, 8.96], [4.3, 6.07, 11.11], [-2.15, 16.72, 11.06], [-2.15, 15.21, 13.23], [-4.3, 13.69, 13.23], [-4.3, 12.17, 15.38], [-2.15, 16.73, 15.38], [-2.15, 15.21, 17.53], [-4.3, 13.69, 17.53], [-4.31, 12.17, 19.66], [-2.14, 16.72, 19.7], [-2.14, 15.25, 21.91], [-4.3, 13.73, 21.81], [-4.33, 11.77, 23.46], [-2.15, 16.6, 24.18], [-0.01, 17.79, 7.32], [2.15, 4.4, 6.6], [2.15, 3.06, 8.86], [-0.0, 1.53, 8.96], [0.0, 6.07, 11.11], [2.15, 4.55, 11.06], [2.15, 3.04, 13.23], [-0.0, 1.52, 13.23], [0.0, 0.0, 15.38], [2.15, 4.56, 15.38], [2.15, 3.04, 17.53], [-0.0, 1.52, 17.53], [-8.6, 12.17, 19.66], [2.15, 4.56, 19.7], [2.15, 3.09, 21.91], [0.0, 1.55, 21.81], [-0.02, 17.85, 23.48], [2.17, 4.44, 24.18], [-0.01, 5.62, 7.32], [2.15, 10.49, 6.6], [2.15, 9.14, 8.86], [-0.0, 7.61, 8.96], [0.0, 12.16, 11.11], [2.15, 10.63, 11.06], [2.15, 9.13, 13.23], [0.0, 7.61, 13.23], [-0.0, 6.09, 15.38], [2.15, 10.65, 15.38], [2.15, 9.13, 17.53], [-0.0, 7.61, 17.53], [-0.01, 6.07, 19.65], [2.15, 10.64, 19.69], [2.15, 9.12, 21.85], [-0.01, 7.61, 21.81], [0.0, 5.66, 23.49], [2.15, 10.45, 24.11], [-0.01, 11.7, 7.32], [-6.46, 10.49, 6.6], [-6.46, 9.14, 8.86], [-0.0, 13.7, 8.96], [0.0, 18.25, 11.11], [-6.45, 10.63, 11.06], [2.15, 15.21, 13.23], [0.0, 13.69, 13.23], [-0.0, 12.17, 15.38], [-6.45, 10.65, 15.38], [2.15, 15.21, 17.53], [0.0, 13.69, 17.53], [-0.0, 12.17, 19.66], [-6.45, 10.63, 19.71], [-6.46, 9.16, 21.91], [0.0, 13.71, 21.82], [-0.0, 11.71, 23.45], [-6.47, 10.54, 24.16], [4.3, 5.62, 7.32], [-2.15, 4.4, 6.6], [-2.15, 3.06, 8.86], [4.3, 7.61, 8.96], [4.3, 12.16, 11.11], [-2.15, 4.55, 11.06], [6.45, 9.13, 13.23], [4.3, 7.61, 13.23], [4.3, 6.09, 15.38], [-2.15, 4.56, 15.38], [6.45, 9.13, 17.53], [4.3, 7.61, 17.53], [4.31, 6.07, 19.66], [-2.15, 4.55, 19.7], [-2.15, 3.08, 21.9], [4.31, 7.62, 21.8], [4.32, 5.67, 23.48], [-2.14, 4.41, 24.18], [-1.49, 16.42, 54.84], [6.32, 6.45, 53.32], [4.68, 4.77, 51.47], [-1.65, 16.35, 49.6], [-3.25, 14.68, 47.81], [4.68, 4.77, 44.74], [-1.59, 16.37, 43.21], [-3.2, 14.71, 41.38], [4.61, 4.74, 39.5], [-1.69, 16.34, 37.71], [-3.15, 14.72, 34.65], [4.67, 4.76, 33.12], [-1.68, 16.35, 31.27], [2.17, 5.25, 29.38], [4.45, 4.7, 27.61], [-0.71, 2.03, 54.84], [-1.51, 4.23, 53.32], [5.46, 8.64, 51.47], [-0.87, 1.97, 49.6], [6.13, 6.38, 47.81], [5.46, 8.64, 44.74], [-0.8, 1.99, 43.21], [6.19, 6.41, 41.38], [5.39, 8.61, 39.5], [-0.91, 1.96, 37.71], [6.24, 6.42, 34.65], [5.46, 8.63, 33.12], [-0.89, 1.96, 31.27], [2.96, 9.12, 29.38], [5.24, 8.55, 27.59], [3.2, 3.14, 54.84], [2.41, 5.34, 53.32], [0.77, 3.66, 51.47], [3.04, 3.08, 49.6], [1.44, 1.41, 47.81], [0.77, 3.66, 44.74], [3.11, 3.1, 43.21], [1.5, 1.43, 41.38], [0.7, 3.63, 39.5], [3.0, 3.07, 37.71], [1.55, 1.45, 34.65], [0.76, 3.65, 33.12], [3.02, 3.07, 31.28], [-1.74, 4.14, 29.38], [0.53, 3.58, 27.61], [4.77, 10.88, 54.84], [-4.63, 7.0, 53.32], [2.33, 11.41, 51.47], [4.61, 10.82, 49.6], [3.0, 9.15, 47.81], [2.33, 11.4, 44.74], [4.67, 10.84, 43.21], [3.06, 9.17, 41.38], [2.26, 11.38, 39.5], [4.57, 10.81, 37.71], [3.11, 9.19, 34.65], [2.33, 11.4, 33.12], [4.58, 10.8, 31.3], [-0.17, 11.92, 29.45], [2.13, 11.37, 27.7], [0.07, 5.91, 54.84], [-0.72, 8.11, 53.32], [-2.36, 6.43, 51.47], [-0.09, 5.84, 49.6], [-1.69, 4.17, 47.81], [-2.36, 6.42, 44.74], [-0.02, 5.86, 43.21], [-1.63, 4.19, 41.38], [-2.43, 6.4, 39.5], [-0.12, 5.83, 37.71], [-1.58, 4.21, 34.65], [-2.37, 6.42, 33.12], [-0.12, 5.81, 31.3], [-4.85, 6.93, 29.45], [-2.58, 6.37, 27.64], [3.99, 7.01, 54.84], [3.19, 9.21, 53.32], [1.55, 7.53, 51.47], [3.83, 6.95, 49.6], [2.22, 5.28, 47.81], [1.55, 7.53, 44.74], [3.89, 6.97, 43.21], [2.28, 5.3, 41.38], [1.48, 7.5, 39.5], [3.79, 6.94, 37.71], [2.33, 5.32, 34.65], [1.54, 7.52, 33.12], [3.8, 6.93, 31.28], [-0.94, 8.01, 29.42], [1.33, 7.46, 27.6], [1.64, 13.65, 54.84], [0.84, 15.85, 53.32], [-0.8, 14.17, 51.47], [1.48, 13.59, 49.6], [-0.12, 11.92, 47.81], [-0.8, 14.17, 44.74], [1.54, 13.61, 43.21], [-0.07, 11.94, 41.38], [-0.87, 14.14, 39.5], [1.44, 13.58, 37.71], [-0.02, 11.96, 34.65], [-0.8, 14.16, 33.12], [1.46, 13.61, 31.31], [-3.3, 14.66, 29.35], [-0.98, 14.07, 27.59], [-3.06, 8.67, 54.84], [-3.85, 10.87, 53.32], [-5.49, 9.19, 51.47], [-3.22, 8.61, 49.6], [-4.82, 6.94, 47.81], [-5.49, 9.19, 44.74], [-3.15, 8.63, 43.21], [-4.76, 6.96, 41.38], [-5.56, 9.16, 39.5], [-3.25, 8.6, 37.71], [-4.71, 6.98, 34.65], [-5.5, 9.18, 33.12], [-3.23, 8.62, 31.31], [0.61, 15.77, 29.36], [-5.66, 9.08, 27.65], [0.86, 9.78, 54.84], [0.06, 11.98, 53.32], [-1.58, 10.3, 51.47], [0.7, 9.72, 49.6], [-0.91, 8.04, 47.81], [-1.58, 10.3, 44.74], [0.76, 9.74, 43.21], [-0.85, 8.07, 41.38], [-1.65, 10.27, 39.5], [0.66, 9.7, 37.71], [-0.8, 8.08, 34.65], [-1.59, 10.29, 33.12], [0.67, 9.71, 31.3], [-4.08, 10.8, 29.41], [-1.75, 10.22, 27.71], [-6.19, 11.44, 54.84], [1.62, 1.47, 53.32], [-0.02, 18.04, 51.47], [-6.34, 11.38, 49.6], [0.66, 15.79, 47.81], [-0.02, 18.04, 44.74], [-6.28, 11.4, 43.21], [0.72, 15.81, 41.38], [-0.09, 18.01, 39.5], [-6.38, 11.36, 37.71], [0.77, 15.83, 34.65], [-0.02, 18.03, 33.12], [-6.39, 11.38, 31.28], [6.09, 6.36, 29.38], [-0.21, 17.97, 27.59], [-2.27, 12.54, 54.84], [-3.07, 14.74, 53.32], [-4.71, 13.06, 51.47], [-2.43, 12.48, 49.6], [-4.04, 10.81, 47.81], [-4.71, 13.06, 44.74], [-2.37, 12.5, 43.21], [-3.98, 10.83, 41.38], [-4.78, 13.04, 39.5], [-2.47, 12.47, 37.71], [-3.93, 10.85, 34.65], [-4.72, 13.06, 33.12], [-2.47, 12.49, 31.3], [1.4, 1.39, 29.37], [-4.9, 12.97, 27.58]], "relaxed_positions_A": [[4.3, 11.7, 7.32], [-2.15, 10.49, 6.6], [-2.15, 9.14, 8.86], [-4.31, 7.61, 8.96], [-4.3, 12.16, 11.11], [-2.15, 10.63, 11.06], [-2.15, 9.13, 13.23], [-4.3, 7.61, 13.23], [4.3, 12.17, 15.38], [-2.15, 10.65, 15.38], [-2.15, 9.13, 17.53], [-4.3, 7.61, 17.53], [4.3, 12.16, 19.67], [-2.16, 10.64, 19.68], [-2.17, 9.14, 21.86], [-4.32, 7.61, 21.82], [4.31, 11.71, 23.47], [-2.18, 10.5, 24.09], [-4.31, 11.7, 7.32], [-2.15, 16.57, 6.6], [-2.15, 15.23, 8.86], [-4.31, 13.7, 8.96], [4.3, 6.07, 11.11], [-2.15, 16.72, 11.06], [-2.15, 15.21, 13.23], [-4.3, 13.69, 13.23], [-4.3, 12.17, 15.38], [-2.15, 16.73, 15.38], [-2.15, 15.21, 17.53], [-4.3, 13.69, 17.53], [-4.31, 12.17, 19.67], [-2.14, 16.72, 19.7], [-2.15, 15.26, 21.93], [-4.31, 13.73, 21.8], [-4.33, 11.76, 23.46], [-2.15, 16.59, 24.19], [-0.01, 17.79, 7.32], [2.15, 4.4, 6.6], [2.15, 3.06, 8.86], [-0.0, 1.53, 8.96], [0.0, 6.07, 11.11], [2.15, 4.55, 11.06], [2.15, 3.04, 13.23], [0.0, 1.52, 13.23], [0.0, 0.0, 15.38], [2.15, 4.56, 15.38], [2.15, 3.04, 17.53], [0.0, 1.52, 17.53], [-8.6, 12.17, 19.67], [2.15, 4.55, 19.7], [2.15, 3.1, 21.92], [0.0, 1.55, 21.81], [-0.02, 17.85, 23.48], [2.17, 4.44, 24.18], [-0.01, 5.62, 7.32], [2.15, 10.49, 6.6], [2.15, 9.14, 8.86], [-0.0, 7.61, 8.96], [0.0, 12.16, 11.11], [2.15, 10.63, 11.06], [2.15, 9.13, 13.23], [0.0, 7.61, 13.23], [0.0, 6.09, 15.38], [2.15, 10.65, 15.38], [2.15, 9.13, 17.53], [0.0, 7.61, 17.53], [-0.0, 6.07, 19.66], [2.15, 10.64, 19.68], [2.15, 9.13, 21.86], [-0.01, 7.61, 21.8], [0.01, 5.65, 23.48], [2.15, 10.45, 24.12], [-0.01, 11.7, 7.32], [-6.46, 10.49, 6.6], [-6.46, 9.14, 8.86], [-0.0, 13.7, 8.96], [0.0, 18.25, 11.11], [-6.45, 10.63, 11.06], [2.15, 15.21, 13.23], [0.0, 13.69, 13.23], [0.0, 12.17, 15.38], [-6.45, 10.65, 15.38], [2.15, 15.21, 17.53], [0.0, 13.69, 17.53], [-0.0, 12.17, 19.67], [-6.45, 10.63, 19.7], [-6.46, 9.17, 21.93], [0.0, 13.71, 21.82], [0.0, 11.71, 23.45], [-6.47, 10.53, 24.17], [4.3, 5.62, 7.32], [-2.15, 4.4, 6.6], [-2.15, 3.06, 8.86], [4.3, 7.61, 8.96], [4.3, 12.16, 11.11], [-2.15, 4.55, 11.06], [6.45, 9.13, 13.23], [4.3, 7.61, 13.23], [4.3, 6.09, 15.38], [-2.15, 4.56, 15.38], [6.45, 9.13, 17.53], [4.3, 7.61, 17.53], [4.31, 6.07, 19.66], [-2.16, 4.55, 19.7], [-2.15, 3.08, 21.92], [4.32, 7.62, 21.8], [4.32, 5.66, 23.47], [-2.14, 4.41, 24.18], [-1.48, 16.41, 54.86], [6.33, 6.44, 53.34], [4.69, 4.77, 51.48], [-1.64, 16.35, 49.61], [-3.24, 14.68, 47.82], [4.69, 4.76, 44.76], [-1.57, 16.37, 43.23], [-3.18, 14.7, 41.4], [4.62, 4.74, 39.52], [-1.67, 16.34, 37.73], [-3.13, 14.72, 34.66], [4.69, 4.76, 33.13], [-1.68, 16.34, 31.26], [2.17, 5.26, 29.41], [4.45, 4.69, 27.62], [-0.69, 2.03, 54.86], [-1.49, 4.23, 53.34], [5.47, 8.64, 51.48], [-0.85, 1.97, 49.61], [6.15, 6.38, 47.82], [5.48, 8.64, 44.76], [-0.79, 1.99, 43.23], [6.21, 6.41, 41.4], [5.41, 8.61, 39.52], [-0.89, 1.96, 37.73], [6.26, 6.42, 34.66], [5.47, 8.63, 33.13], [-0.89, 1.96, 31.26], [2.96, 9.13, 29.41], [5.24, 8.56, 27.61], [3.22, 3.14, 54.86], [2.42, 5.34, 53.34], [0.78, 3.66, 51.48], [3.06, 3.08, 49.61], [1.46, 1.4, 47.82], [0.78, 3.66, 44.76], [3.12, 3.1, 43.23], [1.51, 1.43, 41.4], [0.71, 3.63, 39.52], [3.02, 3.06, 37.73], [1.56, 1.44, 34.66], [0.78, 3.65, 33.13], [3.02, 3.07, 31.26], [-1.74, 4.15, 29.4], [0.53, 3.58, 27.62], [4.78, 10.88, 54.86], [-4.62, 7.0, 53.34], [2.35, 11.4, 51.48], [4.62, 10.82, 49.61], [3.02, 9.15, 47.82], [2.35, 11.4, 44.76], [4.69, 10.84, 43.23], [3.08, 9.17, 41.4], [2.28, 11.37, 39.52], [4.58, 10.81, 37.73], [3.13, 9.19, 34.66], [2.34, 11.39, 33.13], [4.58, 10.8, 31.3], [-0.17, 11.92, 29.48], [2.12, 11.36, 27.7], [0.09, 5.9, 54.86], [-0.71, 8.1, 53.34], [-2.35, 6.42, 51.48], [-0.07, 5.84, 49.61], [-1.67, 4.17, 47.82], [-2.35, 6.42, 44.76], [-0.01, 5.86, 43.23], [-1.62, 4.19, 41.4], [-2.42, 6.4, 39.52], [-0.11, 5.83, 37.73], [-1.57, 4.21, 34.66], [-2.35, 6.42, 33.13], [-0.11, 5.82, 31.29], [-4.85, 6.93, 29.48], [-2.58, 6.37, 27.65], [4.0, 7.01, 54.86], [3.2, 9.21, 53.34], [1.56, 7.53, 51.48], [3.84, 6.95, 49.61], [2.24, 5.28, 47.82], [1.56, 7.53, 44.76], [3.91, 6.97, 43.23], [2.3, 5.3, 41.4], [1.49, 7.5, 39.52], [3.8, 6.94, 37.73], [2.35, 5.32, 34.66], [1.56, 7.52, 33.13], [3.8, 6.93, 31.27], [-0.94, 8.02, 29.45], [1.33, 7.46, 27.61], [1.65, 13.65, 54.86], [0.86, 15.85, 53.34], [-0.78, 14.17, 51.48], [1.49, 13.59, 49.61], [-0.11, 11.92, 47.82], [-0.78, 14.17, 44.76], [1.56, 13.61, 43.23], [-0.05, 11.94, 41.4], [-0.85, 14.14, 39.52], [1.46, 13.57, 37.73], [-0.0, 11.96, 34.66], [-0.79, 14.16, 33.13], [1.46, 13.6, 31.3], [-3.3, 14.66, 29.39], [-0.99, 14.07, 27.61], [-3.04, 8.67, 54.86], [-3.84, 10.87, 53.34], [-5.48, 9.19, 51.48], [-3.2, 8.61, 49.61], [-4.8, 6.94, 47.82], [-5.48, 9.19, 44.76], [-3.13, 8.63, 43.23], [-4.75, 6.96, 41.4], [-5.55, 9.16, 39.52], [-3.24, 8.6, 37.73], [-4.69, 6.98, 34.66], [-5.48, 9.18, 33.13], [-3.23, 8.61, 31.29], [0.62, 15.77, 29.39], [-5.66, 9.08, 27.65], [0.87, 9.78, 54.86], [0.07, 11.98, 53.34], [-1.57, 10.3, 51.48], [0.71, 9.71, 49.61], [-0.89, 8.04, 47.82], [-1.57, 10.3, 44.76], [0.78, 9.73, 43.23], [-0.83, 8.07, 41.4], [-1.64, 10.27, 39.52], [0.67, 9.7, 37.73], [-0.78, 8.08, 34.66], [-1.57, 10.29, 33.13], [0.67, 9.71, 31.29], [-4.08, 10.8, 29.44], [-1.75, 10.22, 27.72], [-6.17, 11.44, 54.86], [1.64, 1.47, 53.34], [-0.0, 18.04, 51.48], [-6.33, 11.37, 49.61], [0.67, 15.79, 47.82], [-0.0, 18.04, 44.76], [-6.26, 11.39, 43.23], [0.73, 15.81, 41.4], [-0.07, 18.01, 39.52], [-6.37, 11.36, 37.73], [0.78, 15.83, 34.66], [-0.01, 18.03, 33.13], [-6.39, 11.37, 31.27], [6.08, 6.37, 29.41], [-0.22, 17.97, 27.6], [-2.26, 12.54, 54.86], [-3.05, 14.74, 53.34], [-4.7, 13.06, 51.48], [-2.42, 12.48, 49.61], [-4.02, 10.81, 47.82], [-4.69, 13.06, 44.76], [-2.35, 12.5, 43.23], [-3.96, 10.83, 41.4], [-4.76, 13.03, 39.52], [-2.46, 12.47, 37.73], [-3.91, 10.85, 34.66], [-4.7, 13.05, 33.13], [-2.47, 12.49, 31.29], [1.39, 1.39, 29.41], [-4.91, 12.97, 27.59]], "largest_force_eV_per_A": 0.032}, "notes_on_the_results": {"warnings": ["The slab of Sb₂TeSe₂ carries a field, by which its levels are put 0.67 eV lower at the interface than in its middle. The values are less sure for that.", "In the slab of Sb₂TeSe₂, the elements' potentials have shifted from the bulk's by amounts that differ by 0.30 eV, and their mean places its edges.", "Alone, the slab of Sb₂TeSe₂ has states deep in its gap, as a face that isn't fully reconstructed does. Its bare levels, the dipole and the work may therefore be far from a real surface's, and so may the line-up where the crystals hardly bond.", "Spin–orbit coupling may close or invert Sb₂TeSe₂'s gap, so its edges may be out by a few tenths of an eV.", "The comparison with measurements had no search of the whole zone, and took every spin–orbit shift from r²SCAN, so it doesn't test how the edges of Sb₂TeSe₂ are found here."], "why_null": "Values of bare_ionisation_energy_eV and bare_electron_affinity_eV that aren't known to be sound are left out."}, "run_times": ["structure search with the learned potential PET-MAD and D3 (273 atoms): 300 s on 16 vCPUs (Intel Xeon).", "r²SCAN+rVV10 potentials and edges of a bulk crystal in our DFT code, 2 runs (2 to 5 atoms): 4 to 6 s each on 16 vCPUs (AMD EPYC).", "HSE06 band edges of a bulk crystal in our DFT code, 2 runs (2 to 5 atoms): 21 to 26 s each on 16 vCPUs (Intel Xeon).", "r²SCAN+rVV10 relaxation of a slab in our DFT code (273 atoms): 694 s on 60 vCPUs (AMD EPYC).", "r²SCAN+rVV10 single point of a slab in our DFT code (273 atoms): 456 s on 60 vCPUs (Intel Xeon).", "r²SCAN+rVV10 relaxation of a slab in our DFT code, 2 runs (108 to 165 atoms): 104 to 518 s each on 16 vCPUs (AMD EPYC).", "r²SCAN+rVV10 single point of a slab in our DFT code, 2 runs (108 to 165 atoms): 91 to 219 s each on 16 vCPUs (AMD EPYC).", "r²SCAN+rVV10 relaxation of a slab in our DFT code, with no result as it stopped with an error, 2 runs: 554 to 640 s each on 16 vCPUs (AMD EPYC).", "r²SCAN+rVV10 single point of a slab in our DFT code, with no result as it stopped with an error, 2 runs: 666 to 678 s each on 16 vCPUs (Intel Xeon).", "HSE06 band edges of ZnTe, at listed points and over the zone, in our DFT code (2 atoms): 11 s on 16 vCPUs (Intel Xeon).", "HSE06 band edges of Sb₂TeSe₂, at listed points and over the zone, in our DFT code (5 atoms): 22 s on 16 vCPUs (Intel Xeon).", "HSE06 band edges of Sb₂TeSe₂ over the zone, without and with spin–orbit coupling, each started from r²SCAN, in our DFT code (5 atoms): 251 s on 16 vCPUs (Intel Xeon)."]}